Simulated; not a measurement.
{"material": "Pnma Ba₃GeO(010) on Fm-3m Cs₂ZrCl₆(100)", "family": "junctions of semiconductors and insulators", "design": {"substrate": "Cs2ZrCl6", "film": "Ba3GeO", "fit": 1}, "method": "One abrupt interface between two stoichiometric slabs in vacuum, at 0 K, with the film strained to the substrate. Indices are on the axes of each space group's standard setting. Each crystal was relaxed beforehand in r²SCAN+rVV10 in VASP. The learned potential PET-MAD ranked its faces and endings, and with D3 chose the arrangement, and but for magnetic metals and some other magnets set the film's thinning and inner displacements and each slab's far face, which DFT holds as they are. r²SCAN+rVV10 in our DFT code (PAW, 480 eV, dipole correction) relaxed up to 6 Å on each side of the interface, and the same atoms of each slab alone, for up to three pairs of endings. The values are those of the pair with the highest work of separation less the cost of its two cuts, which is the potential's less what the bare slabs gain in DFT. Band edges are those of the unstrained bulk crystals in HSE06, plus any spin–orbit shift from r²SCAN in VASP, lined up by the atoms' potentials in each slab's middle, and followed to the interface along any field there.", "check_against_measurements": {"summary": "The valence offsets were compared with published measurements on 103 pairs, whatever face was measured, and the conduction offsets on 40, many of them derived from measured gaps. They were 0.91 and 0.93 eV off (root mean square). Half of the valence offsets were within 0.38 eV, but 19 missed by over 1 eV, and the worst by 3.9 eV. Sorted afterwards, those with a face that is said to be made neutral by a partly filled plane, or with a warning of a field, did no better than predicting no change, and those with a gap of over 6 eV were about 1.2 eV off. The work and the dipole are unchecked. About a fifth of the library was added after this comparison: most of its magnets, ordered alloys and semimetals, every crystal of over 24 atoms, and those with Pr, Nd or a noble gas.", "properties": {"valence offset": {"bar": "missed, with a mean error in a change of 0.92 eV, against a bar of 0.35 and 1.76 for predicting no change", "least_change_taken_as_resolved": "0.95 eV"}, "conduction offset": {"bar": "missed, with a mean error in a change of 0.70 eV, against a bar of 0.35 and 1.42 for predicting no change", "least_change_taken_as_resolved": "0.95 eV"}}}, "known_limit": "Our DFT code often warns that a k-mesh, which is shifted off Γ, lacks the crystal's symmetry. For 107 bulk crystals with that warning, the HSE06 gaps were within 0.1 eV of VASP's. Its effect on the slabs is untested.", "warnings": ["Nothing tests how far the two crystals would react in time, or whether this interface could be grown. Other faces, endings or oxygen contents can give very different values."], "caution": "Some of these results are doubtful; see the notes after them.", "substrate": {"formula": "Cs2ZrCl6", "space_group": "Fm-3m", "lattice_lengths_A": [10.317, 10.317, 10.317], "face": "(100)", "cells_in_the_ending": 1, "outer_planes_before_relaxing": "CsCl, ZrCl₄ at 2.6 Å (the cut goes through a plane of Cs₂Cl₂, and leaves it partly filled, with CsCl)", "on_the_relaxed_bare_face": "each element's outermost atom lies at a depth of 0.0 Å for Cl, 0.2 Å for Cs and 2.5 Å for Zr", "hse06_gap_eV": 4.92, "r2scan_rvv10_gap_without_spin_orbit_coupling_eV": 4.04, "spin_orbit_coupling_included": true, "bare_ionisation_energy_eV": 6.62, "bare_electron_affinity_eV": 1.69}, "film": {"formula": "Ba3GeO", "space_group": "Pnma", "lattice_lengths_A": [7.586, 10.701, 7.507], "face": "(010)", "cells_in_the_ending": 1, "outer_planes_before_relaxing": "O, Ba₂ at 0.4 Å, Ba₂Ge₂ at 2.7 Å (the cut goes through a plane of O₂, and leaves it partly filled, with O)", "on_the_relaxed_bare_face": "each element's outermost atom lies at a depth of 0.0 Å for Ba, 0.4 Å for O and 3.0 Å for Ge", "note": "The lattice lengths are the unstrained crystal's, and the bare levels the strained film's.", "hse06_gap_eV": 0.58, "r2scan_rvv10_gap_without_spin_orbit_coupling_eV": 0.47, "spin_orbit_coupling_included": true, "bare_ionisation_energy_eV": 2.36, "bare_electron_affinity_eV": 1.78}, "fit": "1 cell of Ba₃GeO(010) on 1 of Cs₂ZrCl₆(100), with [001] along [011], in 53.2 Å² and 86 atoms; the film is strained by −2.8% and −3.8% in the plane and +2.8% along its normal", "values": {"valence_offset_eV": 4.72, "conduction_offset_eV": 0.37, "work_of_separation_J_per_m2": 0.73, "shortest_distance_across_A": 2.76, "interface_dipole_eV": 0.46, "alignment": "staggered (type II), with the lower conduction edge in Cs₂ZrCl₆ and the higher valence edge in Ba₃GeO"}, "standard_errors": {"valence_offset_eV": 0.2, "conduction_offset_eV": 0.2, "interface_dipole_eV": 0.2}, "definitions": {"valence_offset_eV": "The film's valence edge less the substrate's.", "conduction_offset_eV": "The film's conduction edge less the substrate's.", "work_of_separation_J_per_m2": "The energy to part the interface into two relaxed slabs, with the film still strained.", "shortest_distance_across_A": "The shortest distance between an atom of the substrate and one of the film.", "interface_dipole_eV": "How far joining raises the film's levels against the substrate's, from where a common vacuum level puts them.", "standard_errors": "Rough allowances for tied endings, a field in a slab, charge in r²SCAN's bands or a semimetal's gap on the k-mesh. They aren't statistical, and leave out the method's own error."}, "search": ["the learned potential PET-MAD, with D3's dispersion, relaxed 32 placings, and has a work of separation of 0.80 J/m² for this one", "Cs₂ZrCl₆ ends, before relaxing and in one cell of its face, in CsCl, ZrCl₄ at 2.6 Å (the cut goes through a plane of Cs₂Cl₂, and leaves it partly filled, with CsCl)", "Ba₃GeO ends, before relaxing and in one cell of its face, in O, Ba₂ at 0.4 Å, Ba₂Ge₂ at 2.7 Å (the cut goes through a plane of O₂, and leaves it partly filled, with O)"], "other_endings": [], "bonding": "shortest distance across 2.76 Å (O–Cs, the film's atom first); contacts within 1.17 times their covalent radii and 0.7 Å of both atoms' shortest: O–Cs 1.9 per nm² at 2.76 Å, Ba–Cl 15.0 per nm² at 3.15–3.64 Å", "structure": {"cell_A": [[7.295, 0.0, 0.0], [0.0, 7.295, 0.0], [0.0, 0.0, 61.44]], "symbols": "Cs Cl Zr Cl Cl Cl Cl Cl Cs Cs Cl Zr Cl Cl Cl Cl Cl Cs Cs Cl Zr Cl Cl Cl Cl Cl Cs Cs Cl Zr Cl Cl Cl Cl Cl Cs O Ba Ba Ba Ba Ge Ge Ba Ba O O Ba Ba Ba Ba Ge Ge Ba Ba O O Ba Ba Ba Ba Ge Ge Ba Ba O O Ba Ba Ba Ba Ge Ge Ba Ba O O Ba Ba Ba Ba Ge Ge Ba Ba O", "substrate_atoms": 36, "positions_from_the_learned_potential_A": [[3.63, 7.29, 6.84], [3.64, 3.64, 6.61], [3.65, 3.65, 9.1], [1.9, 5.39, 9.12], [5.39, 1.89, 9.12], [1.91, 1.89, 9.13], [5.39, 5.4, 9.12], [3.65, 3.65, 11.58], [0.01, 3.65, 11.7], [3.65, 7.29, 11.76], [7.29, 7.29, 11.86], [0.0, 0.0, 14.34], [5.55, 1.75, 14.34], [1.75, 5.55, 14.34], [5.55, 5.55, 14.34], [1.75, 1.75, 14.34], [0.0, 0.0, 16.81], [3.65, 0.0, 16.92], [7.3, 3.65, 16.92], [3.65, 3.65, 17.02], [3.65, 3.65, 19.5], [1.9, 5.4, 19.5], [5.4, 1.9, 19.5], [1.9, 1.9, 19.5], [5.4, 5.4, 19.5], [3.62, 3.64, 22.01], [0.01, 3.63, 21.96], [3.71, 0.0, 21.87], [0.23, 7.25, 22.35], [7.2, 0.0, 24.77], [5.36, 1.68, 24.58], [1.64, 5.51, 25.24], [5.34, 5.63, 24.6], [1.56, 1.84, 25.17], [6.9, 7.27, 27.33], [6.11, 3.66, 27.07], [3.73, 2.49, 54.83], [2.21, 4.2, 54.64], [2.54, 0.56, 54.7], [7.12, 6.29, 52.36], [4.89, 2.62, 52.64], [0.78, 2.32, 52.42], [3.94, 6.02, 52.35], [2.55, 0.55, 50.1], [2.09, 4.17, 50.13], [0.41, 6.23, 49.76], [4.15, 2.59, 49.59], [5.65, 4.69, 49.24], [6.2, 1.04, 49.23], [0.94, 6.16, 46.9], [3.62, 2.53, 46.9], [0.39, 2.8, 46.9], [4.16, 6.44, 46.9], [6.19, 1.04, 44.58], [5.65, 4.69, 44.56], [4.1, 2.59, 44.15], [0.45, 6.24, 44.15], [2.01, 4.14, 43.73], [2.55, 0.5, 43.73], [7.26, 6.31, 41.4], [4.59, 2.65, 41.4], [0.53, 2.37, 41.4], [4.04, 6.04, 41.4], [2.55, 0.49, 39.07], [2.0, 4.14, 39.07], [0.45, 6.24, 38.65], [4.1, 2.59, 38.65], [5.65, 4.69, 38.24], [6.2, 1.04, 38.23], [0.94, 6.16, 35.9], [3.62, 2.53, 35.9], [0.39, 2.8, 35.9], [4.16, 6.44, 35.9], [6.19, 1.04, 33.58], [5.65, 4.69, 33.56], [4.09, 2.56, 33.25], [0.42, 6.26, 33.14], [2.09, 4.24, 32.76], [2.52, 0.51, 32.67], [7.2, 6.39, 30.35], [4.6, 2.42, 30.4], [0.48, 2.48, 30.74], [3.94, 5.94, 30.31], [3.69, 0.17, 27.06], [2.13, 3.83, 28.2], [3.85, 2.3, 28.0]], "relaxed_positions_A": [[3.63, 7.29, 6.84], [3.64, 3.64, 6.61], [3.65, 3.65, 9.1], [1.9, 5.39, 9.12], [5.39, 1.89, 9.12], [1.91, 1.89, 9.13], [5.39, 5.4, 9.12], [3.65, 3.65, 11.58], [0.01, 3.65, 11.7], [3.65, 7.29, 11.76], [7.29, 7.29, 11.86], [0.0, 0.0, 14.34], [5.55, 1.75, 14.34], [1.75, 5.55, 14.34], [5.55, 5.55, 14.34], [1.75, 1.75, 14.34], [0.0, 0.0, 16.81], [3.65, 0.0, 16.92], [7.3, 3.65, 16.92], [3.65, 3.65, 17.02], [3.65, 3.65, 19.5], [1.9, 5.4, 19.5], [5.4, 1.9, 19.5], [1.9, 1.9, 19.5], [5.4, 5.4, 19.5], [3.62, 3.64, 22.0], [0.0, 3.63, 22.07], [3.68, -0.01, 21.96], [0.21, 7.26, 22.34], [7.18, -0.02, 24.78], [5.33, 1.66, 24.56], [1.67, 5.51, 25.15], [5.34, 5.59, 24.58], [1.55, 1.84, 25.17], [6.93, 7.19, 27.32], [6.16, 3.6, 27.05], [3.73, 2.51, 54.82], [2.21, 4.22, 54.62], [2.54, 0.58, 54.69], [7.13, 6.31, 52.34], [4.89, 2.64, 52.62], [0.78, 2.35, 52.4], [3.94, 6.05, 52.34], [2.55, 0.57, 50.08], [2.09, 4.19, 50.11], [0.41, 6.26, 49.74], [4.15, 2.61, 49.57], [5.65, 4.71, 49.22], [6.2, 1.06, 49.21], [0.94, 6.18, 46.88], [3.62, 2.56, 46.88], [0.39, 2.82, 46.88], [4.16, 6.46, 46.88], [6.2, 1.06, 44.56], [5.65, 4.71, 44.55], [4.1, 2.61, 44.14], [0.45, 6.26, 44.13], [2.01, 4.16, 43.71], [2.55, 0.52, 43.72], [7.27, 6.33, 41.38], [4.59, 2.67, 41.38], [0.53, 2.4, 41.39], [4.04, 6.06, 41.39], [2.56, 0.51, 39.05], [2.0, 4.16, 39.06], [0.46, 6.26, 38.64], [4.1, 2.61, 38.64], [5.65, 4.71, 38.22], [6.2, 1.06, 38.21], [0.94, 6.18, 35.88], [3.62, 2.56, 35.88], [0.39, 2.82, 35.89], [4.16, 6.46, 35.88], [6.2, 1.06, 33.56], [5.65, 4.71, 33.55], [4.09, 2.59, 33.21], [0.41, 6.29, 33.09], [2.07, 4.25, 32.79], [2.51, 0.55, 32.67], [7.25, 6.4, 30.35], [4.57, 2.47, 30.4], [0.49, 2.53, 30.66], [3.92, 5.99, 30.29], [3.69, 0.18, 27.09], [2.17, 3.88, 28.13], [3.89, 2.33, 27.96]], "largest_force_eV_per_A": 0.025}, "notes_on_the_results": {"warnings": ["The slab of Cs₂ZrCl₆ carries a field, by which its levels are put 0.19 eV lower at the interface than in its middle. The values are less sure for that.", "Cs₂ZrCl₆'s bare levels, and so the dipole, are those of its partly filled plane, and may be far from a real surface's. So may the line-up, where the crystals hardly bond.", "The slab of Ba₃GeO carries a field, by which its levels are put 0.17 eV higher at the interface than in its middle. The values are less sure for that.", "Alone, the slab of Ba₃GeO has states deep in its gap, as a face that isn't fully reconstructed does. Its bare levels, the dipole and the work may therefore be far from a real surface's, and so may the line-up where the crystals hardly bond.", "In r²SCAN's narrower gaps the two crystals' bands overlap, so charge that passes between them may make the offsets too small.", "The joined cell has rearranged, moving an atom of Ba in Ba₃GeO by 1.5 Å, and another search could end elsewhere.", "Alone, the slab of Ba₃GeO has rearranged, moving an atom of Ba by 1.8 Å. Its bare levels are that slab's, and the work is measured against it."]}, "run_times": ["structure search with the learned potential PET-MAD and D3 (86 atoms): 197 s on 16 vCPUs (AMD EPYC).", "r²SCAN+rVV10 potentials and edges of a bulk crystal in our DFT code, 2 runs (9 to 20 atoms): 8 to 20 s each on 16 vCPUs (AMD EPYC, Intel Xeon).", "HSE06 band edges of a bulk crystal in our DFT code (9 atoms): 10 s on 16 vCPUs (AMD EPYC).", "HSE06 band edges of a bulk crystal in our DFT code (20 atoms): 7 s on 60 vCPUs (AMD EPYC).", "r²SCAN+rVV10 relaxation of a slab in our DFT code, 2 runs (36 to 86 atoms): 18 to 222 s each on 16 vCPUs (AMD EPYC, Intel Xeon).", "r²SCAN+rVV10 single point of a slab in our DFT code, 2 runs (50 to 86 atoms): 229 to 2,403 s each on 16 vCPUs (Intel Xeon).", "r²SCAN+rVV10 single point of a slab in our DFT code (36 atoms): 22 s on 16 vCPUs (AMD EPYC).", "r²SCAN+rVV10 relaxation of a slab in our DFT code (50 atoms): 554 s on 16 vCPUs (Intel Xeon)."]}